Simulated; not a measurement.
{"property": "nucleation of a metal on a surface: a small cluster, flat against heaped", "metal": "Rh", "atoms": 2, "substrate": "Si(111), with one CH₃ on each top Si atom", "series": ["Rh clusters on Si(111), with one CH₃ on each top Si atom, by the number of atoms", "Clusters of 2 atoms on Si(111), with one CH₃ on each top Si atom, by the metal", "Clusters of 2 Rh atoms, by the substrate"], "slab": "The slab was cut from the bulk crystal, with 3 bilayers and an H-capped back. The lowest bilayer and its H are held. Its cell has 99 atoms. A cluster on top may be only metastable, and bindings can't be compared between metals here.", "method": "Plane-wave PAW DFT, with a dipole correction, a 2×2 k-mesh and 0.03 eV of Gaussian smearing, from which the energies are extrapolated to none. r²SCAN+rVV10 (cutoff 510 eV) chose the structures. PBEsol (510 eV) and rev-vdW-DF2 (510 eV) relaxed those again wherever they give a value, with no wider search. All are on r²SCAN+rVV10's lattice. HSE06+D3(BJ) (510 eV) gives single points on r²SCAN+rVV10's structures. In the DFT code each final energy had a search for lower electronic states with collinear spins, which doesn't try every magnetic order. There is no spin–orbit, zero-point or thermal term, and no vibrations were calculated. The free atom is in each method's lowest state, which needn't be the real atom's.", "search": "The learned potentials PET-MAD-S v1.6.0 and PET-OMat-S v1.0.0 (with D3) and a third one relaxed 406 random, grown and altered starts, some of them as deep as the lone adatom, and any that split or came within 4.3 Å of its periodic image was dropped. r²SCAN+rVV10 at 450 eV on a 1×1 k-mesh shifted off Γ began to relax 34 of their low structures, and went on with 14, of which 8 had the full settings. A potential also chose some of the relaxations' steps, but every structure here ends on DFT's own forces (at most 0.06 eV/Å, or 0.08 in the other relaxed methods).", "definitions": "A cluster is heaped if an atom sits on top of others, or stands over 1.2 Å above one and clearly further from the slab, so an upright one counts. Any other is called flat, and can be tilted, puckered or even three-dimensional. Either may be a saddle. One under which a bond of the slab has parted counts apart, as reacted. Reactions, alloying and defects weren't searched for. But for their difference, the energies are of the lower of flat and heaped, and a positive binding is a gain.", "known_errors": "This method missed our own marks against measurements. In r²SCAN+rVV10, dimers' binding on metals had a median error of 47% (0.09 eV; always guessing the measured median gives 34%), too strong in 6 of 14, with the right sign in 10 of 11 changes over 0.1 eV. Lone atoms' binding, nearly all on metals, had a median error of 26% (0.53 eV; always guessing the measured median gives 15%), too strong in 21 of 26, with the right sign in 48 of 62 changes over 0.1 eV. Whether the flat cluster of six is the lower gave the observed wetting in 50 of 59 pairs, and wrongly said 'wets' in 9 and 'does not wet' in 0, while guessing that metals alone are wetted gets 50. No nitride, silica or passivated face was among these. A search of twice the effort from another seed, on 25 random pairs of this sort, ended over 0.1 eV lower for 8 of 129 structures and as much higher for 1 (by at most 1.2 eV, or 11% of that one's binding against free atoms). It found 6 forms that the first hadn't, and missed 3. With a denser mesh (and a metal one layer thicker) or a wider sheet, the binding per atom of 12 clusters of four against free atoms moved by at most 0.09 eV (2%). Heaped less flat moved by at most 0.11 eV (10% of its mean size), but for one case whose new search missed the lowest heap, by 2.0 eV.", "doubts": ["Some of these results are doubtful; see the notes after them."], "energies_eV": {"heaped less flat, for the whole cluster (positive if flat is lower)": {"r²SCAN+rVV10": 5.71, "rev-vdW-DF2": 5.53, "HSE06+D3(BJ)": 5.76}, "binding per atom, against lone adatoms": {"r²SCAN+rVV10": 0.33, "rev-vdW-DF2": 0.35, "HSE06+D3(BJ)": 0.47}, "binding of the last atom, against a lone adatom": {"r²SCAN+rVV10": 0.66, "rev-vdW-DF2": 0.69, "HSE06+D3(BJ)": 0.94}, "energy per atom over the bulk metal": {"r²SCAN+rVV10": 0.76, "rev-vdW-DF2": 0.86}, "binding per atom, against free atoms": {"r²SCAN+rVV10": 5.03, "rev-vdW-DF2": 5.26, "HSE06+D3(BJ)": 4.71}}, "agreement_on_the_sign": {"heaped less flat, for the whole cluster (positive if flat is lower)": "all 3 methods agree", "binding per atom, against lone adatoms": "all 3 methods agree"}, "changes_of_form": ["In PBEsol the flat cluster fell apart.", "In PBEsol the heaped cluster fell apart."], "reacted_over_the_lowest_intact_in_r²SCAN+rVV10_eV": 1.69, "structures_in_r²SCAN+rVV10": {"surface_cell_ang": [[11.53, 0.0], [-5.77, 9.99]], "flat": {"shape": "a line", "raised_atoms": 0, "distances_between_neighbours_ang": [3.29], "each_atom's_nearest_in_the_slab_ang": ["Si 2.25, Si 2.46, Si 2.47, Si 2.47, Si 2.50", "Si 2.25, Si 2.46, Si 2.46, Si 2.48, Si 2.50"], "heights_over_the_clean_slab's_highest_atom_but_H_ang": [-3.19, -3.19], "largest_move_of_a_slab_atom_but_H_ang": 0.76, "bader_charge_e": -1.88, "atoms'_Hirshfeld_moments_muB": [0.0, 0.0], "moment_of_the_cell_muB": 0.0, "highest_filled_and_lowest_empty_level_on_the_mesh_from_the_vacuum_eV": [-3.56, -3.33], "binding_within_the_cluster_lifted_off_and_frozen_eV": 1.0, "binding_of_that_frozen_cluster_to_the_slab_eV": 9.06, "distance_to_its_periodic_image_ang": 8.2, "atoms_from_its_middle_ang": ["Rh -0.82 -1.43 0.00", "Rh 0.82 1.43 0.00"], "nearest_slab_atoms_ang": ["Si -1.14 0.66 0.79", "Si 1.24 -0.72 1.13", "Si 1.36 3.78 0.50", "Si -2.59 -3.07 0.51", "Si -2.75 -0.87 1.45", "Si -0.63 2.82 1.43", "Si -0.49 0.28 -1.79", "Si 1.28 -2.96 0.41", "Si 3.21 0.38 0.41", "Si -0.50 -1.93 -2.64", "Si 1.41 1.40 -2.64", "Si -2.46 -3.03 -1.86", "Si 1.38 3.65 -1.86", "Si 3.25 2.60 1.26", "Si -0.62 -4.12 1.26", "Si 3.36 0.30 -1.92", "Si 1.42 -3.06 -1.92"]}, "heaped": {"shape": "a line", "raised_atoms": 1, "distances_between_neighbours_ang": [2.46], "each_atom's_nearest_in_the_slab_ang": ["H 1.91, H 2.15, C 2.45", "H 1.97, H 2.01, C 2.27, C 2.32, Si 2.43, Si 2.43, Si 2.57"], "heights_over_the_clean_slab's_highest_atom_but_H_ang": [1.51, -0.42], "largest_move_of_a_slab_atom_but_H_ang": 0.4, "bader_charge_e": -0.06, "atoms'_Hirshfeld_moments_muB": [1.3, 0.4], "moment_of_the_cell_muB": 2.0, "highest_filled_and_lowest_empty_level_on_the_mesh_from_the_vacuum_eV": [-3.61, -3.27], "binding_within_the_cluster_lifted_off_and_frozen_eV": 2.22, "binding_of_that_frozen_cluster_to_the_slab_eV": 2.12, "distance_to_its_periodic_image_ang": 10.3, "atoms_from_its_middle_ang": ["Rh 0.10 -0.75 0.97", "Rh -0.10 0.75 -0.97"], "nearest_slab_atoms_ang": ["H -0.84 -2.01 -0.12", "H -1.58 0.40 0.29", "H 1.42 0.97 0.32", "H 0.98 -2.40 -0.21", "C -2.33 0.73 -0.55", "C 2.15 1.05 -0.55", "Si -2.01 0.81 -2.47", "Si 1.81 0.82 -2.46", "C -0.03 -2.67 -0.55", "Si -0.10 2.04 -3.19", "H -0.79 3.42 -0.20", "H -2.78 1.66 -0.19", "H 2.58 2.04 -0.46", "H -3.05 -0.09 -0.48", "H 2.91 0.31 -0.30", "H -0.25 -3.68 -0.19"]}, "reacted": {"shape": "a line", "distances_between_neighbours_ang": [2.7], "each_atom's_nearest_in_the_slab_ang": ["Si 2.35, Si 2.39, Si 2.40, Si 2.46, Si 2.65, Si 2.70", "H 1.92, H 2.20, Si 2.32, Si 2.32, Si 2.36, C 2.37, Si 2.58, C 2.60"], "heights_over_the_clean_slab's_highest_atom_but_H_ang": [-3.23, -1.15], "slab_bonds_parted": {"Si–Si": 1}, "largest_move_of_a_slab_atom_but_H_ang": 1.42, "atoms'_Hirshfeld_moments_muB": [0.0, 0.0], "moment_of_the_cell_muB": 0.0, "highest_filled_and_lowest_empty_level_on_the_mesh_from_the_vacuum_eV": [-3.4, -3.19], "distance_to_its_periodic_image_ang": 10.2, "atoms_from_its_middle_ang": ["Rh -0.69 0.52 -1.04", "Rh 0.69 -0.52 1.04"], "nearest_slab_atoms_ang": ["H 1.68 -0.80 2.66", "H -0.63 -0.96 2.75", "Si 2.59 -1.64 0.33", "Si 1.66 0.37 -0.87", "Si -1.37 -1.38 0.24", "C 2.45 -1.55 2.25", "Si 0.48 -0.42 -2.91", "Si 0.45 2.01 0.56", "C -1.51 -1.33 2.19", "Si -1.46 2.99 -0.46", "Si -1.48 0.73 -3.61", "Si -3.33 -0.29 -0.55", "H -0.28 1.59 2.95", "H 2.21 -2.50 2.72", "Si -1.44 2.96 -2.83", "C 0.43 2.26 2.46", "H 3.37 -1.14 2.66", "H 1.42 2.05 2.87", "Si -3.41 1.92 0.29", "H -2.33 -0.68 2.48", "H -1.70 -2.34 2.57"]}}, "states_in_HSE06+D3(BJ)": {"flat": {"moment_of_the_cell_muB": 0.0, "highest_filled_and_lowest_empty_level_on_the_mesh_from_the_vacuum_eV": [-3.77, -3.17]}, "heaped": {"moment_of_the_cell_muB": 2.0, "highest_filled_and_lowest_empty_level_on_the_mesh_from_the_vacuum_eV": [-3.71, -2.64]}, "clean slab": {"band_edges_from_the_vacuum_on_a_3x3_mesh_through_Gamma_eV": [-4.23, -2.56]}, "D3's_part_of_heaped_less_flat_which_can_jump_with_coordination_eV": 0.58}, "lone_adatom": {"binding_against_the_free_atom_eV": {"r²SCAN+rVV10": 4.7, "PBEsol": 5.94, "rev-vdW-DF2": 4.91, "HSE06+D3(BJ)": 4.24}, "in_r²SCAN+rVV10": {"each_atom's_nearest_in_the_slab_ang": ["Si 2.33, Si 2.33, Si 2.37, Si 2.39, Si 2.39, Si 2.46"], "heights_over_the_clean_slab's_highest_atom_but_H_ang": [-2.66], "largest_move_of_a_slab_atom_but_H_ang": 0.18, "atoms'_Hirshfeld_moments_muB": [0.1], "moment_of_the_cell_muB": 0.5, "work_function_eV": 3.54}}, "free_atom's_unpaired_electrons": {"r²SCAN+rVV10": 3.0, "PBEsol": 3.0, "rev-vdW-DF2": 3.0, "HSE06+D3(BJ)": 3.0}, "bulk_metal_cohesive_energy_eV": {"r²SCAN+rVV10": 5.79, "PBEsol": 6.67, "rev-vdW-DF2": 6.11}, "clean_slab_in_r²SCAN+rVV10": {"band_edges_from_the_vacuum_on_a_3x3_mesh_through_Gamma_eV": [-3.96, -2.72]}, "notes_on_the_results": {"doubts": ["The lone adatom lies 2.7 Å below the slab's highest atom but H, and so in the surface or a hollow of it.", "An atom of the flat cluster lies 3.2 Å below the slab's highest atom but H, and so in the surface or a hollow of it.", "The cluster that the energies use lies wholly beneath the slab's top layer, so they say nothing of how the metal binds to this surface or wets it.", "The flat cluster lies down in the surface or beneath it, and the heaped one higher, so heaped less flat compares two places, and isn't a preference of shape.", "The program questioned the state or energy of the heaped cluster in HSE06+D3(BJ) (dispersion_reference_change)."]}, "run_times": ["relaxations with a learned potential, and not DFT, 6 runs (100 to 101 atoms): 1 to 8 s each on one shared H100.", "search for a cluster's structures on the learned potential PET-MAD-S v1.6.0, 2 runs (100 to 101 atoms): 659 to 1,029 s each on 8 vCPUs (AMD EPYC).", "search for a cluster's structures on the learned potential PET-OMat-S v1.0.0, 2 runs (100 to 101 atoms): 583 to 821 s each on 8 vCPUs (AMD EPYC, Intel Xeon).", "r²SCAN+rVV10 points of a first look at a cluster, in the DFT code, 10 runs (100 to 101 atoms): 93 to 1,001 s each on 8 vCPUs (AMD EPYC, Intel Xeon).", "r²SCAN+rVV10 points of a first look at a cluster (first steps chosen on PET-MAD-S v1.6.0, corrected to them), in the DFT code, 10 runs (100 to 101 atoms): 110 to 497 s each on 8 vCPUs (AMD EPYC, Intel Xeon).", "r²SCAN+rVV10 points of a first look at a cluster (first steps chosen on PET-OMat-S v1.0.0, corrected to them), in the DFT code, 11 runs (100 to 101 atoms): 113 to 676 s each on 8 vCPUs (AMD EPYC, Intel Xeon).", "r²SCAN+rVV10 points that relax a cluster, in the DFT code, 4 runs (101 atoms): 54 to 253 s each on 8 vCPUs (AMD EPYC, Intel Xeon).", "r²SCAN+rVV10 points that relax a cluster (first steps chosen on PET-MAD-S v1.6.0, corrected to them), in the DFT code (101 atoms): 273 s on 8 vCPUs (AMD EPYC).", "r²SCAN+rVV10 points that relax a cluster (first steps chosen on PET-OMat-S v1.0.0, corrected to them), in the DFT code, 6 runs (100 to 101 atoms): 50 to 409 s each on 8 vCPUs (AMD EPYC, Intel Xeon).", "r²SCAN+rVV10 points that relax a cluster, with the search for lower states, in the DFT code, 4 runs (101 atoms): 572 to 863 s each on 16 vCPUs (AMD EPYC, Intel Xeon).", "r²SCAN+rVV10 points that relax a cluster, with the search for lower states (first steps chosen on PET-OMat-S v1.0.0, corrected to them), in the DFT code, 6 runs (100 to 101 atoms): 175 to 432 s each on 16 vCPUs (AMD EPYC, Intel Xeon).", "search for a cluster's structures at the lone adatom's depth, on the learned potential PET-MAD-S v1.6.0, 3 runs (101 atoms): 93 to 223 s each on 16 vCPUs (AMD EPYC).", "search for a cluster's structures at the lone adatom's depth, on the learned potential PET-OMat-S v1.0.0, 3 runs (101 atoms): 153 to 185 s each on 16 vCPUs (AMD EPYC, Intel Xeon).", "r²SCAN+rVV10 points of a first look at a cluster (first steps chosen on PET-MAD-S v1.6.0, corrected to them), in the DFT code, 4 runs (101 atoms): 21 to 32 s each on one H100.", "r²SCAN+rVV10 points of a first look at a cluster (first steps chosen on PET-OMat-S v1.0.0, corrected to them), in the DFT code, 4 runs (101 atoms): 24 to 29 s each on one H100.", "r²SCAN+rVV10 points that relax a cluster (first steps chosen on PET-OMat-S v1.0.0, corrected to them), in the DFT code, 3 runs (101 atoms): 22 to 26 s each on one H100.", "r²SCAN+rVV10 points that relax a cluster (first steps chosen on PET-MAD-S v1.6.0, corrected to them), in the DFT code (101 atoms): 41 s on one H100.", "PBEsol points that relax a cluster, with the search for lower states (first steps chosen on PET-OMat-S v1.0.0, corrected to them), in the DFT code, 3 runs (100 to 101 atoms): 143 to 587 s each on 16 vCPUs (AMD EPYC, Intel Xeon).", "rev-vdW-DF2 points that relax a cluster, with the search for lower states (first steps chosen on PET-OMat-S v1.0.0, corrected to them), in the DFT code, 3 runs (100 to 101 atoms): 223 to 321 s each on 16 vCPUs (Intel Xeon).", "HSE06+D3(BJ) single point of a cluster on its slab, with the search for lower states, in the DFT code (101 atoms): 59 s on one H100.", "r²SCAN+rVV10 single points of a cluster lifted off its slab, with the search for lower states, in the DFT code, 2 runs (2 atoms): 301 to 1,209 s each on 8 vCPUs (Intel Xeon).", "HSE06+D3(BJ) single point of a cluster on its slab, with the search for lower states, in the DFT code, 2 runs (100 to 101 atoms): 36 to 45 s each on one H200.", "r²SCAN+rVV10 points that relax a cluster, with the search for lower states, in the DFT code (101 atoms): 38 s on one H100.", "r²SCAN+rVV10 relaxation of a clean slab (99 atoms): 93 s on 16 vCPUs (AMD EPYC).", "test of whether clusters break a slab's bonds, on the learned potential PET-MAD-S v1.6.0 (103 atoms): 443 s on 4 vCPUs (AMD EPYC).", "test of whether clusters break a slab's bonds, on the learned potential PET-OMat-S v1.0.0 (103 atoms): 418 s on 4 vCPUs (AMD EPYC).", "drawing of a cluster's random starts, 14 runs (100 to 105 atoms): 2 to 3 s each on 4 vCPUs (AMD EPYC).", "PBEsol relaxation of a clean slab, 2 runs (99 atoms): 16 to 75 s each on 16 vCPUs (AMD EPYC).", "rev-vdW-DF2 relaxation of a clean slab, 2 runs (99 atoms): 27 to 80 s each on 16 vCPUs (AMD EPYC).", "r²SCAN+rVV10 single point of a clean slab, with the search for lower states, in the DFT code (99 atoms): 90 s on 16 vCPUs (AMD EPYC).", "r²SCAN+rVV10 states of a free atom in the DFT code (1 atoms): 51 s on 8 vCPUs (AMD EPYC).", "r²SCAN+rVV10 relaxation of a bulk metal in the DFT code (1 atoms): 11 s on 8 vCPUs (AMD EPYC).", "r²SCAN+rVV10 single point of a clean slab, for its band edges, in the DFT code (99 atoms): 9 s on one H200.", "PBEsol single point of a clean slab, with the search for lower states, in the DFT code (99 atoms): 69 s on 16 vCPUs (AMD EPYC).", "PBEsol states of a free atom in the DFT code (1 atoms): 18 s on 8 vCPUs (AMD EPYC).", "PBEsol relaxation of a bulk metal in the DFT code (1 atoms): 8 s on 8 vCPUs (AMD EPYC).", "rev-vdW-DF2 single point of a clean slab, with the search for lower states, in the DFT code (99 atoms): 63 s on 16 vCPUs (AMD EPYC).", "rev-vdW-DF2 states of a free atom in the DFT code (1 atoms): 38 s on 8 vCPUs (AMD EPYC).", "rev-vdW-DF2 relaxation of a bulk metal in the DFT code (1 atoms): 8 s on 8 vCPUs (AMD EPYC).", "HSE06+D3(BJ) single point of a clean slab, with the search for lower states, in the DFT code (99 atoms): 29 s on one H100.", "HSE06+D3(BJ) states of a free atom in the DFT code (1 atoms): 57 s on 8 vCPUs (AMD EPYC).", "HSE06+D3(BJ) single point of a clean slab, for its band edges, in the DFT code (99 atoms): 12 s on one H200."]}